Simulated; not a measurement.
{"formula": "La3Pt2B2N3", "space_group": "I4/mmm", "property": "Bader charges", "method": {"name": "r²SCAN, with Bader's analysis of the density", "program": "our DFT code", "known_error": "In our tests on over 100 crystals, our DFT code's and VASP's mean charges of an element differed by 0.01 e in the median, and by about 0.3 e at most, in perchlorates, where our DFT code's match a calculation with all the electrons."}, "notes": ["Sites are numbered by element in the order of the structure's list, and are given only where an element's atoms differ by 0.05 e or more.", "A Bader charge is not an oxidation state: in a salt it's usually smaller, and in an alloy it also counts how the atoms share the space.", "Our own script averages the atoms' charges, and gives any maximum of the density on a bond between two like atoms of a non-metal or metalloid to those atoms.", "Electrons between the atoms, as in an electride, count as an atom's unless the density has a maximum there.", "The values leave out spin–orbit coupling."], "structure": {"cell": {"a": 3.821, "c": 20.968}, "sites": [["La", "2a", 0, 0, 0], ["La", "4e", 0, 0, 0.3766], ["Pt", "4d", 0, 0.5, 0.25], ["B", "4e", 0, 0, 0.1891], ["N", "2b", 0, 0, 0.5], ["N", "4e", 0, 0, 0.1206]], "relaxed_in": "r²SCAN", "starting_structure": "a guess, made by putting other elements into a known structure and scaling its cell"}, "values": {"mean_charges_e": {"La": 1.77, "Pt": -0.65, "B": 0.97, "N": -1.99}, "charges_of_unlike_sites_e": {"N1": -1.83, "N2": -2.07}, "mean_basin_volumes_Å3": {"La": 19.7, "Pt": 18.1, "B": 5.2, "N": 15.9}}, "ground_state": {"method": "r²SCAN", "program": "our DFT code", "energy_above_hull_meV_per_atom": 94, "magnetic_order": "none"}, "run_times": {"this_property": ["Our DFT code, r²SCAN single point with Bader charges (10 atoms, 675 k-points): 24 s on 4 vCPUs (AMD EPYC)."]}}